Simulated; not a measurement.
{"formula": "Fr2HgF6", "space_group": "Fm-3m", "property": "Bader charges", "method": {"name": "r²SCAN, with Bader's analysis of the density", "program": "our DFT code", "known_error": "In our tests on over 100 crystals, our DFT code's and VASP's mean charges of an element differed by 0.01 e in the median, and by about 0.3 e at most, in perchlorates, where our DFT code's match a calculation with all the electrons."}, "notes": ["A Bader charge is not an oxidation state: in a salt it's usually smaller, and in an alloy it also counts how the atoms share the space.", "Our own script averages the atoms' charges, and gives any maximum of the density on a bond between two like atoms of a non-metal or metalloid to those atoms.", "The values leave out spin–orbit coupling.", "The remaining notes are on the crystal's structure and ground state.", "Nearly all the compounds of Fr from which the hull is built are copies of like elements' compounds, so a missing competing phase is likelier than usual.", "The gap of a halide in r²SCAN is typically 25 to 35% too narrow, by our tests.", "r²SCAN can choose the wrong magnetic order, or give one to a crystal that really has none."], "structure": {"cell": {"a": 9.336}, "sites": [["Fr", "8c", 0.25, 0.25, 0.25], ["Hg", "4a", 0, 0, 0], ["F", "24e", 0.2226, 0, 0]], "relaxed_in": "r²SCAN", "starting_structure": "a guess, made by putting other elements into another crystal's structure, with its cell estimated from like compounds, by learned potentials and a fit to DFT's volumes"}, "values": {"mean_charges_e": {"Fr": 0.96, "Hg": 1.76, "F": -0.61}, "mean_basin_volumes_Å3": {"Fr": 39.7, "Hg": 13.6, "F": 17.0}}, "ground_state": {"method": "r²SCAN", "program": "our DFT code", "energy_above_hull_meV_per_atom": 0, "magnetic_order": "antiferromagnetic"}, "notes_on_the_results": {"notes": ["The basins leave out 4% of the cell, where the density is under 0.001 electrons per bohr³."]}, "run_times": {"this_property": ["Our DFT code, r²SCAN single point with Bader charges (18 atoms, 108 k-points, spin-polarised): 23 s on 16 vCPUs (Intel Xeon)."]}}